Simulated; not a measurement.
{"series": "Pairs of N on a site of O with a defect on a site of Zr in polar Hf0.5Zr0.5O2 with its cations ordered, at the charge 0", "what_changes": "the partner", "about": "These values are gathered from the members' own records, and the series may have further members that aren't given here. A pair of members is compared in the methods that have both. The methods disagree on it if two put it in opposite orders, each by more than any stated margin, and it's otherwise too close to tell if one is within that margin. Signs are counted likewise. A percentage is null where the mean size is within the margin. Agreement between methods doesn't show that they're right.", "quantities": [{"quantity": "the relaxation volume, in Å³", "methods_and_checks": ["Plane-wave PAW DFT, from supercells' stresses, with each method on its own lattice. Against measurements, and as a share of their mean size, HSE06 missed the volumes of 12 dopants in Si, Ge, GaAs and diamond by 20% on average, the pressure shifts of 16 levels in Si, Ge, GaAs and InP by 19%, and the traceless dipoles of 6 defects in Si and diamond by 26%, with every clear sign right. Most of those levels' shifts are largely the band's own. No other host was checked, and so no oxide or nitride."], "members": [{"member": "La on a site of Zr", "HSE06": 12.8, "DD-r²SCAN": 12.6, "r²SCAN": 12.7}, {"member": "Y on a site of Zr", "HSE06": 10.0, "DD-r²SCAN": 10.0, "r²SCAN": 10.0}], "agreement": {"margin": 0.7, "all methods": {"on_each_member's_sign": {"agree": 2, "disagree": 0}, "on_each_pair's_order": {"agree": 1, "disagree": 0}}, "DD-r²SCAN against HSE06": {"on_each_member's_sign": {"agree": 2, "disagree": 0}, "on_each_pair's_order": {"agree": 1, "disagree": 0}, "mean_difference": -0.1, "mean_absolute_difference_as_percent_of_the_mean_size": 0.9, "mean_absolute_difference_in_changes_between_members_as_percent_of_their_mean_size": 7.1}, "r²SCAN against HSE06": {"on_each_member's_sign": {"agree": 2, "disagree": 0}, "on_each_pair's_order": {"agree": 1, "disagree": 0}, "mean_difference": -0.05, "mean_absolute_difference_as_percent_of_the_mean_size": 0.4, "mean_absolute_difference_in_changes_between_members_as_percent_of_their_mean_size": 3.6}}}]}